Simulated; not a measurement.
{"material": "amorphous Si₆₆Ta₃₄ oxide", "family": "silicate, aluminate and oxynitride glasses", "design": {"Al": 0, "Mg": 0, "Sr": 0, "La": 0, "Y": 0, "Sc": 0, "Ta": 34, "Ti": 0, "nitrogen": 0}, "nominal_atomic_percent": {"Si": 20.82, "Ta": 10.73, "O": 68.45}, "method": "One small cell of this glass, which a learned potential quenched from the melt. r²SCAN in the DFT code relaxed the atoms without spin, in a cell whose volume the potential had set, and HSE06 was run on the result. A gap lies between a cell's highest filled and lowest empty levels at Γ, so tail and defect states count. The formation energy is from the elements' crystals and O₂ and N₂ molecules, with no correction. The quench is many orders of magnitude faster than any real melt's, and the glass has no hydrogen or pores, so a deposited film may be denser or lighter. This composition may crystallise or unmix when it is really melted.", "check_against_measurements": "None of these values has been checked against measurements.", "atoms_in_the_cell": {"O": 54, "Si": 17, "Ta": 8}, "shows_crystalline_order": false, "formation_energy_ev_per_atom": -2.888, "r2scan_gap_ev": 4.356, "hse06_gap_ev": 5.524, "relaxation": {"converged": true, "steps": 9, "energy_change_ev": -0.238, "largest_force_left_ev_per_angstrom": 0.048}, "structure_from_the_learned_potential": {"cubic_cell_side_angstrom": 10.744, "positions_angstrom": {"O": [[4.105, 3.3, 3.409], [5.85, 9.534, 10.711], [8.385, 9.568, 10.432], [2.445, 10.15, 1.093], [4.011, 1.661, 6.143], [1.376, 4.549, 7.387], [10.574, 0.058, 7.486], [9.651, 8.314, 6.794], [0.021, 8.95, 0.892], [2.611, 8.318, 2.796], [2.715, 8.235, 10.012], [7.017, 4.412, 9.013], [9.92, 3.361, 1.372], [8.031, 2.398, 2.906], [10.537, 8.781, 9.159], [9.904, 4.489, 9.0], [7.379, 8.722, 5.55], [4.512, 0.835, 0.756], [4.016, 4.116, 6.753], [4.959, 9.556, 2.467], [6.813, 2.897, 0.356], [6.498, 4.566, 2.536], [7.041, 0.307, 1.729], [1.571, 8.858, 7.296], [8.448, 6.533, 8.552], [6.802, 0.577, 8.991], [1.561, 1.846, 3.28], [2.811, 6.145, 5.844], [6.397, 2.427, 7.03], [6.458, 6.517, 6.608], [8.268, 10.69, 4.002], [3.1, 10.735, 9.33], [6.928, 8.817, 8.382], [1.799, 6.447, 0.985], [2.021, 3.822, 4.915], [0.637, 2.382, 8.571], [1.845, 3.883, 2.083], [5.157, 5.411, 4.579], [4.113, 3.342, 0.605], [7.888, 0.323, 6.571], [4.394, 5.395, 10.057], [4.585, 2.639, 8.73], [4.543, 8.1, 4.627], [8.372, 5.233, 0.29], [4.224, 10.025, 7.018], [4.163, 7.543, 7.628], [10.316, 0.495, 10.063], [1.845, 1.684, 0.377], [1.663, 4.383, 9.998], [8.852, 1.949, 8.266], [9.849, 0.766, 2.038], [4.056, 5.582, 2.136], [3.354, 10.359, 4.471], [5.823, 0.091, 5.025]], "Si": [[0.001, 9.177, 7.601], [3.826, 9.096, 3.533], [8.449, 5.136, 9.389], [9.98, 9.655, 10.398], [6.995, 9.836, 9.636], [0.69, 4.001, 8.761], [2.51, 4.614, 6.247], [10.281, 1.228, 8.579], [2.468, 3.224, 3.475], [7.443, 1.366, 7.708], [4.333, 0.143, 5.663], [8.299, 0.813, 2.644], [4.773, 2.703, 7.108], [3.023, 0.546, 0.114], [7.334, 10.306, 5.257], [5.585, 10.465, 1.292], [4.971, 4.707, 3.139]], "Ta": [[3.16, 9.022, 8.291], [5.403, 3.76, 9.991], [1.842, 8.342, 1.006], [7.92, 3.768, 1.532], [2.949, 4.928, 0.609], [7.799, 7.707, 7.184], [0.525, 2.07, 1.679], [4.647, 6.731, 5.871]]}}, "structure_relaxed_by_dft": {"cubic_cell_side_angstrom": 10.744, "positions_angstrom": {"O": [[4.115, 3.368, 3.437], [5.818, 9.527, 10.7], [8.368, 9.562, 10.477], [2.431, 10.145, 1.118], [4.008, 1.724, 6.066], [1.416, 4.51, 7.389], [10.564, 0.011, 7.471], [9.646, 8.285, 6.741], [10.739, 8.926, 0.888], [2.606, 8.299, 2.805], [2.616, 8.289, 10.016], [7.036, 4.402, 9.053], [9.979, 3.303, 1.413], [8.037, 2.352, 2.879], [10.457, 8.735, 9.132], [9.919, 4.47, 8.952], [7.288, 8.712, 5.59], [4.514, 0.812, 0.818], [4.074, 4.139, 6.714], [4.973, 9.5, 2.466], [6.864, 2.944, 0.391], [6.514, 4.599, 2.553], [7.053, 0.26, 1.725], [1.561, 8.819, 7.337], [8.45, 6.525, 8.582], [6.818, 0.561, 8.992], [1.553, 1.904, 3.333], [2.868, 6.178, 5.933], [6.394, 2.404, 7.028], [6.464, 6.485, 6.646], [8.249, 10.64, 4.005], [3.138, 0.01, 9.375], [6.951, 8.813, 8.394], [1.823, 6.447, 0.96], [2.028, 3.917, 4.895], [0.648, 2.341, 8.553], [1.895, 3.893, 2.058], [5.128, 5.539, 4.522], [4.2, 3.356, 0.62], [7.872, 0.294, 6.565], [4.35, 5.364, 9.968], [4.547, 2.645, 8.705], [4.492, 8.191, 4.701], [8.43, 5.183, 0.297], [4.078, 10.113, 6.965], [4.209, 7.64, 7.662], [10.313, 0.451, 10.033], [1.856, 1.686, 0.39], [1.669, 4.328, 9.99], [8.861, 1.923, 8.244], [9.865, 0.716, 2.077], [4.094, 5.593, 2.056], [3.343, 10.436, 4.383], [5.804, 0.107, 5.017]], "Si": [[10.721, 9.132, 7.585], [3.798, 9.118, 3.521], [8.478, 5.121, 9.399], [9.969, 9.621, 10.383], [7.001, 9.831, 9.656], [0.705, 3.957, 8.748], [2.548, 4.632, 6.252], [10.284, 1.19, 8.554], [2.48, 3.279, 3.475], [7.448, 1.345, 7.697], [4.298, 0.189, 5.61], [8.3, 0.776, 2.659], [4.777, 2.707, 7.087], [3.032, 0.544, 0.157], [7.297, 10.28, 5.259], [5.588, 10.437, 1.305], [4.974, 4.759, 3.118]], "Ta": [[3.156, 9.059, 8.304], [5.374, 3.784, 9.962], [1.817, 8.335, 1.012], [7.928, 3.79, 1.575], [2.94, 4.921, 0.594], [7.805, 7.685, 7.198], [0.527, 2.019, 1.72], [4.677, 6.793, 5.894]]}}, "run_times": ["a learned potential's quench at 7 K/ps in LAMMPS, 4 melts to a run, 4 runs (396 to 403 atoms): 4,685 to 5,192 s each on 4 vCPUs (AMD EPYC).", "a learned potential's quench of 6 small cells in LAMMPS (79 atoms): 220 s on 4 vCPUs (AMD EPYC).", "r²SCAN relaxation, 6 runs (76 to 83 atoms): 37 to 61 s each on 16 vCPUs (AMD EPYC, Intel Xeon).", "r²SCAN single point, 6 runs (76 to 83 atoms): 6 to 22 s each on 16 vCPUs (AMD EPYC, Intel Xeon).", "HSE06 single point, 6 runs (76 to 83 atoms): 14 to 31 s each on 16 vCPUs (AMD EPYC, Intel Xeon)."]}